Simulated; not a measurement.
{"formula": "LaRuRhB2", "space_group": "F222", "property": "plasma frequency and Fermi velocity", "method": {"name": "r²SCAN", "program": "The DFT code and BoltzTraP2 26.3.1", "known_error": "In our tests on 28 metals, its plasma frequencies missed the measured ones by 13% in the median and were mostly too high, most of all in the magnets Fe and FeSn, at 1.7 and 2.6 times the measured."}, "notes": ["BoltzTraP2 interpolated the bands from 240 irreducible k-points. The sums over the Fermi surface are at 300 K, without spin–orbit coupling. The plasma frequency is Drude's, unscreened. All electrons are taken to have one mean free path λ, which isn't calculated. Correlations that make electrons heavier are left out."], "structure": {"cell": {"a": 6.305, "b": 9.234, "c": 10.392}, "sites": [["La", "4a", 0, 0, 0], ["La", "4c", 0.25, 0.25, 0.25], ["Ru", "8g", 0, 0, 0.365], ["Rh", "8h", 0.25, 0.25, 0.6169], ["B", "8f", 0, 0.3299, 0], ["B", "8i", 0.25, 0.5679, 0.25]], "relaxed_in": "r²SCAN", "starting_structure": "a guess, made by putting other elements into another crystal's structure, and relaxing or resizing it with learned potentials"}, "values": {"plasma_frequency_eV": 3.17, "rms_fermi_velocity_1e5_m_per_s": 4.9, "resistivity_times_mean_free_path_1e-16_ohm_m2": 24.7, "lowest_plasma_frequency_eV": 2.68, "highest_plasma_frequency_eV": 3.71, "resistivity_times_mean_free_path_along_best_axis_1e-16_ohm_m2": 18.0, "resistivity_times_mean_free_path_along_worst_axis_1e-16_ohm_m2": 34.7}, "ground_state": {"method": "r²SCAN", "program": "dft", "energy_above_hull_meV_per_atom": 0, "magnetic_order": "none"}, "notes_on_the_results": {"notes": ["The plasma frequency is 3.71 eV along b, 3.01 along a and 2.68 along c, with a root mean square of 3.17. On their own k-mesh, these sums have 0.24 states per eV and atom at the Fermi level.", "The resistivity times λ is 18.0 × 10⁻¹⁶ Ω m² along b, 27.2 along a and 34.7 along c, with a harmonic mean of 24.7."]}, "run_times": {"this_property": ["r²SCAN single point with band energies, 3 runs (10 atoms, 7×7×7 k-mesh): from 15 s (bands at 99 k-points) to 19 s (bands at 320 k-points) on 16 vCPUs (AMD EPYC), summing to 52 s.", "BoltzTraP2, band interpolation and Boltzmann transport, 2 runs (10 atoms, 4 bands): 2 s (99 irreducible k-points) and 3 s (240 irreducible k-points) on 4 vCPUs (AMD EPYC).", "Together these used 14 vCPU-minutes."]}}